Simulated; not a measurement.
{"formula": "Na3GdAt6", "space_group": "C2", "property": "magnetic ground state among collinear orders", "method": {"name": "r²SCAN+rVV10", "program": "dft", "known_error": "On compounds whose moments are Gd's in our tests, it told rightly whether a magnet has a net moment or is an antiferromagnet in 74 of 88, and gave a net moment to 14 of the 68 antiferromagnets."}, "notes": ["The moments are spins alone, and a site's is that within a sphere whose radius is about 0.4 of its atom's shortest bond.", "The values with spin–orbit coupling rest on a further run, with no atom moved and the spins started along c. All the others leave it out.", "Nearly all the compounds of At from which the hull is built are copies of like elements' compounds, so a missing competing phase is likelier than usual.", "Spin–orbit coupling, left out unless a result names it, is strong in At. In our r²SCAN tests it raised four astatides' formation energies by 0.2 eV per At atom, lowered KAtF₄'s by as much, and narrowed the astatides' gaps by up to 0.9 eV.", "The gap in r²SCAN+rVV10 is typically 20 to 30% too narrow, by our tests.", "With spin–orbit coupling a gap in r²SCAN+rVV10 is usually too narrow, so it needn't be nearer the real one than the gap without."], "caution": "Some of these results are doubtful; see the notes after them.", "values": {"magnetic_order": "ferromagnetic", "kind_of_order_is_decided_in_this_method": false, "net_moment_μB_per_formula_unit": 7.0, "magnetisation_T": 0.2, "site_moments_μB": {"Gd": 7.02}, "with_spin_orbit": {"sizes_of_spin_moments_μB": {"Gd": 6.99}, "net_spin_moment_μB_per_formula_unit": 6.99}, "without_it_on_the_same_k_points": {"sizes_of_spin_moments_μB": {"Gd": 7.02}, "net_spin_moment_μB_per_formula_unit": 7.0}, "list_of_orders": [{"order": "spins opposed in all of the Gd–Gd pairs at 7.90 Å and none at 7.93 Å", "energy_meV_per_magnetic_atom": -0.1}, {"order": "spins opposed in none of the Gd–Gd pairs at 7.90 Å and half at 7.93 Å", "energy_meV_per_magnetic_atom": -0.1}, {"order": "spins opposed in all of the Gd–Gd pairs at 7.90 Å and all at 7.93 Å", "energy_meV_per_magnetic_atom": -0.1}, {"order": "spins opposed in all of the Gd–Gd pairs at 7.90 Å and half at 7.93 Å", "energy_meV_per_magnetic_atom": -0.1}, {"order": "parallel spins", "energy_meV_per_magnetic_atom": 0}]}, "structure": {"cell": {"a": 7.943, "b": 13.725, "c": 7.899, "beta": 109.98}, "sites": [["Na", "2a", 0, 0, 0], ["Na", "2a", 0, 0.3384, 0], ["Na", "2b", 0, 0.8381, 0.5], ["Gd", "2a", 0, 0.6703, 0], ["At", "4c", 0.2496, 0.8302, 0.253], ["At", "4c", 0.2407, 0.6685, 0.7537], ["At", "4c", 0.2454, 0.5104, 0.253]], "relaxed_in": "r²SCAN+rVV10", "starting_structure": "a guess, made by putting other elements into another crystal's structure, with its cell estimated from like compounds, by learned potentials and a fit to DFT's volumes"}, "ground_state": {"method": "r²SCAN+rVV10", "program": "dft", "energy_above_hull_meV_per_atom": 11}, "notes_on_the_results": {"notes": ["By their coarse meshes of k-points, the list's energies can be several meV off.", "The magnetic order is undecided, since the lowest states are too close to rank with confidence. One of them has opposed spins and no net moment, and the values are for another. The spins lie 7.9 Å or more apart and hardly couple, so they would be paramagnetic at all but the lowest temperatures.", "No state is clearly lower than this one, of those found from six collinear starts. The list's distances and energies, per Gd, are from rougher runs with fewer k-points, on the structure relaxed from parallel spins. With the full k-points, and relaxed only where that promised a gain, the best other state lies 0.1 meV per Gd lower. That is so slight that parallel spins are shown by convention. The list leaves out further states, from 0.0 up."]}}